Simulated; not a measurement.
{"material": "epitaxial Ba₀.₇₅Sr₀.₂₅O on Si(001), with 0 added O atoms", "what": "A dielectric film's permittivity, and the inverse capacitance of its ideal interface, calculated in r²SCAN+rVV10", "check_against_measurements": "Neither the interface capacitance nor the permittivity was checked against measurements on such a channel. On six capacitors the same method's interface capacitance failed its check, doing worse than guessing. So it is only this model interface's, and shouldn't be taken for a real device's.", "starting_cell": "A slab has 21 Å of the channel, at r²SCAN's lattice from VASP, under 17 Å of the insulator, in a cell of 59 Å² with vacuum on both sides. Hydrogen closes the channel's back, and one of its deep planes is held. An ordered cell stands in for Ba₀.₇₅Sr₀.₂₅O. The film's crystal is of the Fm-3m type, strained in the plane by -0.4%. The channel's top atoms form rows of dimers, with half a layer of Sr in their troughs, and the film begins and ends with a plane of its alkaline-earth oxide. The interface has no added oxygen, or one O on each atom of a dimer (four a cell), or one within each dimer too (six). Each was started at three shifts. r²SCAN in our DFT code (PAW, 500 eV) relaxed 9 slabs, to 0.04 eV/Å. The lowest sound one with each amount of oxygen is kept. This one is 1.4 eV above the lowest that was kept, in r²SCAN, with oxygen priced where Si and quartz coexist. The runs that made it aren't among those below.", "relaxation": "r²SCAN+rVV10 in our DFT code relaxed that cell again, to 0.01 eV/Å, on r²SCAN's lattice, at which it leaves the channel in slight tension (about 0.6% in Ge), with no spin and with only its lowest 3 Å held. No atom moved more than 0.31 Å. It wasn't searched for unstable modes.", "warnings": ["The channel is only about 2 to 3 nm thick, so it is a quantum well and not a wafer's inversion layer. The inverse capacitance includes the carriers' depth in it, and so depends on its thickness, on their sign and density, and on whether the interface holds them. In many such cells they spread through the whole well.", "The k-mesh is too coarse to resolve the subbands away from Γ, or any other valleys, and there is no spin–orbit coupling. Neither effect was tested."], "definitions": "The permittivity is along the film's normal. For a film of thickness t, 1/C per area is t/(ε ε₀) plus this one interface's inverse capacitance, and a capacitor's other interface adds its own. t counts from an arbitrary plane between the two sides, at the height 29.92 Å in the structure below, and each Å by which that plane is moved into the film adds 11.29/ε m²/F. A negative value only means that the film acts thinner than t. The added oxide thickness is the same quantity in Å of SiO₂. The channel's quantum capacitance is left out, and is a further term in series, which can be far larger.", "with_relaxed_ions": {"method": "r²SCAN+rVV10, on 4×4 k-points with 0.026 eV of Fermi–Dirac smearing. A charged sheet over the film draws in 3×10¹² holes per cm², and the values come from a straight line through the potential's change in the film. The ions relax in its field, at 0 K, with the film free along its normal and in shear but clamped in its plane. Constant forces cancel those that the first relaxation left. Electrons were tried first, with frozen ions, and gave no value.", "program": "Our DFT code (PAW, 500 eV)", "known_error": "The inverse capacitance depends on the model by several m²/F. Two of CaF₂ on Si(111), with 20 and 30 Å of Si, differ by 3.2. Four of SiO₂ on Si(001), with different bonding, were nearly 5 apart in a trial, which missed our bar of 2.9. The permittivity's error is unknown here. In thicker, unstrained crystalline films on metals it was a median of 4% from measurements, but four of five above 30 were 18 to 110% too high.", "warnings": ["Some of these results are doubtful; see the notes after them."], "why_null": "The film is too thin or uneven for one permittivity, which varies by 144% in its middle. Only 58% of the carriers are at Γ, where the channel has its band edge, so many probably lie in states of the interface. The inverse capacitance's own estimated error is 2.2 m²/F.", "errors_from_the_lines_bend_and_any_leak_alone": {"permittivity": 90.0, "inverse_capacitance_m2_per_F": 2.0}, "static_permittivity": null, "inverse_interface_capacitance_m2_per_F": null, "added_oxide_thickness_A": null, "notes_on_the_results": {"warnings": ["The gate stack's results may be inaccurate because the permittivity varies by 143.6% near the middle of the film. Use a thicker film of one material.", "So high a permittivity rests on a soft mode, and is very sensitive to the lattice and the temperature."]}}, "with_frozen_ions": {"method": "r²SCAN+rVV10, on 4×4 k-points with 0.026 eV of Fermi–Dirac smearing. A charged sheet over the film draws in 3×10¹² holes per cm², and the values come from a straight line through the potential's change in the film. The ions are frozen. Electrons were tried first, with frozen ions, and gave no value.", "program": "Our DFT code (PAW, 500 eV)", "known_error": "The inverse capacitance depends on the model by several m²/F. Two of CaF₂ on Si(111), with 20 and 30 Å of Si, differ by 3.2. Four of SiO₂ on Si(001), with different bonding, were nearly 5 apart in a trial, which missed our bar of 2.9. The permittivity's error is unknown here. In thicker, unstrained crystalline films on metals it was 5% too high on average.", "warnings": ["Some of these results are doubtful; see the notes after them."], "why_null": "Only 58% of the carriers are at Γ, where the channel has its band edge, so many probably lie in states of the interface.", "errors_from_the_lines_bend_and_any_leak_alone": {"permittivity": 0.07, "inverse_capacitance_m2_per_F": 0.4}, "electronic_permittivity": 3.89, "inverse_interface_capacitance_m2_per_F": null, "added_oxide_thickness_A": null, "notes_on_the_results": {"warnings": ["The gate stack's results may be inaccurate because the permittivity varies by 1.8% near the middle of the film. Use a thicker film of one material."]}}, "structure": {"about": "As relaxed above.", "cell_in_the_plane_A": [[7.693, 0.0], [0.0, 7.693]], "symbols": "Si Si Si Si Si Si Si Si Si Si Si Si Si Si Si Si Si Si Si Si Si Si Si Si Si Si Si Si Si Si Si Si Si Si Si Si Si Si Si Si Si Si Si Si Si Si Si Si Si Si Si Si Si Si Si Si Si Si Si Si Si Si Si Si H H H H H H H H Sr Sr Ba Ba O Ba O Ba O O O Ba O Sr O Ba O Sr Ba Ba O Ba O Ba O O O Ba O Sr O Ba O Sr Ba Ba O Ba O Ba O O O Ba O Sr O Ba O Sr", "positions_A": "0.67 3.85 27.84; 0.63 0.00 27.77; 3.17 0.00 27.84; 3.21 3.84 27.77; 0.20 5.76 26.41; 0.20 1.94 26.41; 3.65 5.78 26.41; 3.65 1.91 26.41; 1.92 5.77 24.86; 1.93 1.92 24.86; 5.77 5.77 25.22; 5.77 1.92 25.22; 1.93 3.84 23.56; 1.92 0.00 23.56; 5.77 0.00 23.82; 5.77 3.85 23.82; -0.06 3.85 22.34; -0.07 0.00 22.33; 3.91 0.00 22.34; 3.91 3.85 22.33; -0.04 5.77 20.97; -0.04 1.92 20.97; 3.89 5.77 20.97; 3.89 1.92 20.97; 1.92 5.77 19.66; 1.92 1.92 19.66; 5.77 5.77 19.57; 5.77 1.92 19.57; 1.92 3.85 18.29; 1.92 0.00 18.29; 5.77 0.00 18.23; 5.77 3.85 18.23; 0.01 3.85 16.90; 0.02 0.00 16.90; 3.83 0.00 16.90; 3.83 3.85 16.90; 0.01 5.77 15.54; 0.01 1.92 15.54; 3.84 5.77 15.54; 3.84 1.92 15.54; 1.92 5.77 14.17; 1.92 1.92 14.17; 5.77 5.77 14.19; 5.77 1.92 14.19; 1.92 3.85 12.82; 1.92 0.00 12.82; 5.77 0.00 12.83; 5.77 3.85 12.83; 0.00 3.85 11.47; 0.00 0.00 11.47; 3.85 0.00 11.47; 3.85 3.85 11.47; 0.00 5.77 10.11; 0.00 1.92 10.11; 3.85 5.77 10.11; 3.85 1.92 10.11; 1.92 5.77 8.76; 1.92 1.92 8.76; 5.77 5.77 8.75; 5.77 1.92 8.75; 1.92 3.85 7.41; 1.92 0.00 7.41; 5.77 0.00 7.41; 5.77 3.85 7.41; 0.80 3.85 6.50; 3.05 3.85 6.50; 0.80 0.00 6.50; 3.05 0.00 6.50; 4.64 0.00 6.50; 6.90 0.00 6.50; 4.64 3.85 6.50; 6.90 3.85 6.50; 5.75 5.75 28.74; 5.79 1.91 28.74; 1.93 5.70 44.89; 1.92 1.86 44.89; 0.00 7.62 44.81; 5.77 5.70 44.89; 3.85 3.78 44.81; 5.77 1.86 44.89; 0.00 3.78 44.60; 3.85 7.63 44.61; 1.94 5.71 42.28; 0.00 7.62 42.19; 1.91 1.87 42.28; 0.00 3.77 42.20; 5.78 1.86 42.27; 3.84 3.77 42.19; 5.76 5.71 42.27; 3.85 7.62 42.20; 1.93 5.69 39.47; 1.92 1.84 39.47; -0.01 7.61 39.43; 5.77 5.69 39.48; 3.86 3.76 39.43; 5.77 1.84 39.48; -0.02 3.78 39.41; 3.86 7.63 39.41; 2.03 5.82 36.84; -0.01 7.61 36.74; 1.82 1.97 36.84; -0.06 3.72 36.78; 5.80 1.89 36.74; 3.85 3.76 36.74; 5.74 5.74 36.74; 3.91 7.57 36.78; 1.91 5.65 34.15; 1.94 1.80 34.15; -0.03 7.60 33.97; 5.76 5.68 33.94; 3.88 3.75 33.97; 5.78 1.84 33.94; -0.02 3.76 34.05; 3.87 7.61 34.05; 1.95 5.72 31.61; 0.14 7.60 31.28; 1.90 1.87 31.61; 0.20 3.69 31.39; 5.92 2.06 31.11; 3.71 3.76 31.28; 5.62 5.91 31.11; 3.65 7.54 31.39"}, "run_times": ["r²SCAN+rVV10 relaxation of the stack in our DFT code (122 atoms): 603 s on 16 vCPUs (AMD EPYC).", "r²SCAN+rVV10 gating of the stack in our DFT code, with no result: 672 s on 16 vCPUs (AMD EPYC).", "r²SCAN+rVV10 gating of the stack with frozen ions in our DFT code (122 atoms): 701 s on 16 vCPUs (AMD EPYC).", "r²SCAN+rVV10 gating of the stack with relaxed ions in our DFT code (122 atoms): 1,239 s on 32 vCPUs (AMD EPYC)."]}